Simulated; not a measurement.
{"formula": "Ca3Rh2H12", "space_group": "P-3m1", "property": "effective masses", "method": {"name": "r²SCAN without spin–orbit coupling or phonons, as the bare bands' conductivity masses, averaged over each edge's carriers at 300 K", "program": "The DFT code and BoltzTraP2 26.3.1", "known_error": "We have no test on the edges of a gap that may lie between d levels, whose masses depend strongly on the functional."}, "notes": ["A carrier's mass is the harmonic mean over directions.", "The distance to the next band is the least at one k-point, among the states within 0.1 eV of the edge.", "Spin–orbit coupling splits a degenerate valence top, and can make the holes' density-of-states mass lighter.", "Coordinates of k are in the reciprocal axes of the conventional cell.", "The remaining notes are on the crystal's structure and ground state.", "The gap in r²SCAN is typically 20 to 30% too narrow, by our tests."], "structure": {"cell": {"a": 4.905, "c": 8.162}, "sites": [["Ca", "1a", 0, 0, 0], ["Ca", "2d", "1/3", "2/3", 0.3625], ["Rh", "2d", "1/3", "2/3", 0.748], ["H", "6i", 0.1739, 0.8261, 0.632], ["H", "6i", 0.4887, 0.5113, 0.8681]], "relaxed_in": "r²SCAN", "starting_structure": "a guess, made by putting other elements into another crystal's structure, and relaxing or resizing it with learned potentials"}, "values": {"electron_mass_mₑ": 0.81, "electron_masses_by_direction_mₑ": {"in the ab plane": 0.68, "along c": 1.3}, "electron_density_of_states_mass_mₑ": 3.0, "effective_density_of_conduction_states_at_300_K_per_cm3": 1.3e+20, "conduction_bottom_at": "near k = (0, 0.45, 0.14)", "distance_to_the_next_conduction_band_eV": 0.82, "hole_mass_mₑ": 1.1, "hole_masses_by_direction_mₑ": {"in the ab plane": 1.2, "along c": 0.84}, "hole_density_of_states_mass_mₑ": 2.1, "effective_density_of_valence_states_at_300_K_per_cm3": 7.9e+19, "valence_top_at": "A", "distance_to_the_next_valence_band_eV": 0.0}, "ground_state": {"method": "r²SCAN", "program": "dft", "energy_above_hull_meV_per_atom": 0, "magnetic_order": "none"}, "notes_on_the_results": {"notes": ["The conduction band comes within 0.02 eV of its bottom at a point near k = (0, 0.45, 0.17) too.", "Two bands meet at the valence top, to within 5 meV.", "The remaining notes are on the crystal's structure and ground state.", "The crystal's relaxation began in space group C2 with 17 atoms in the primitive cell, and ended within 0.03 Å of the higher symmetry of space group P-3m1."]}, "run_times": {"this_property": ["r²SCAN single point with band energies, 5 runs (17 atoms, 64 k-points): from 10 s (bands at 98 k-points) to 16 s (bands at 320 k-points) on 16 vCPUs (AMD EPYC), summing to 70 s.", "r²SCAN single point with band energies (17 atoms, 64 k-points, bands at 1 k-point): 10 s on 4 vCPUs (Intel Xeon).", "BoltzTraP2, band interpolation and Boltzmann transport (17 atoms, 4 bands, 593 irreducible k-points): 10 s on 4 vCPUs (Intel Xeon).", "Together these used 20 vCPU-minutes."]}}